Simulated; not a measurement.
{"property": "the segregation of a surface solute to a step, and its effect on the step's energy", "crystal": "fcc Cu", "terrace": "(111)", "step": "the B step (close-packed, with a triangular microfacet)", "guest": "Ag", "series": ["Solutes at the B step (close-packed, with a triangular microfacet) on Cu(111), by the guest", "Ag as a solute at steps, by the surface and its step"], "method": "Plane-wave PAW DFT in VASP 6.6.1, in r²SCAN+rVV10, PBEsol and RPBE, with the datasets Cu and Ag (made for PBE), a cutoff of 400 eV and 0.3 eV of first-order Methfessel–Paxton smearing, from which the energies are extrapolated to none. In rVV10, b is 11.95. PBEsol relaxed the atoms, keeping their symmetry, until no force passed 0.020 eV/Å, with rough real-space projectors and 8 k-points in the whole zone. Each method's energy is a single point on that structure, stretched to the method's own bulk lattice, on 18 k-points in PBEsol and as dense a mesh in the others. The runs have no spin. There is no spin–orbit, zero-point or thermal term. No reconstruction was tried, though some real faces and edges have one. The slab is a (332) vicinal face of 81 atoms, about 5 layers thick with its lowest 39 atoms held, whose terraces are 11.7 Å wide. It has one guest in each 7.6 Å along the steps. All sites share that cell and k-mesh, and the single points have a dipole correction.", "definitions": "The guest took the place of one Cu atom in the top layer: in the terrace's middle, in the step's edge, or in its foot, which is the lower terrace's first bare row. It was also added against the step, where the next row would begin, and in each sort of hollow in the terrace's middle. Those slabs have one more Cu atom, which is counted at the bulk metal's energy, as if it came from a kink. Deeper sites, kinks and pairs of guests weren't tried, and any of them may lie lower. The binding is the lowest energy in the terrace's middle less the lowest at the step, so a positive one means that the guest gathers at steps. The ratio of occupancies is the Boltzmann factor of that alone, for dilute guests in equilibrium. The change in the step's energy is for moving one guest from the terraces to each 7.6 Å of step. Distances are PBEsol's, with the edge and the terrace's plane taken at the unrelaxed sites, and neighbours' coordinates are along the step, across it towards the lower terrace, and up from the terrace. A change in the work function is from the clean slab's, is converged only to about 0.04 eV, and is left out where a run's density hadn't settled enough for that.", "known_errors": "This method missed our check against 30 observations of whether a guest gathers at steps, which asked it to beat always guessing steps. The sign of r²SCAN+rVV10's binding was right in 27 of the 29 that it was run on, and PBEsol's and RPBE's in 28 of 30, exactly as many as by that guess. Every wrong sign was that of a binding within about 0.06 eV of zero, and r²SCAN+rVV10's for Fe in Pt compared unlike magnetic states. The test is weak: only two of the observed guests stay on terraces, several were seen as rows and not as single atoms, and it doesn't test the binding's size. Those counts are for our usual k-mesh. On a denser one, r²SCAN+rVV10's binding of S on Cu(100) goes from just under zero to 0.02 eV, which makes that sign wrong too. The cell's size is the largest numerical error that we found. In PBEsol tests of guests on Cu, Mo and Ru, terraces about 1.5 times as wide moved the binding by 0.01 to 0.12 eV, which is 5 to 40% of those over 0.1 eV. From five to seven layers, that of Cu in Mo ranged from 0.30 to 0.35 eV. From five to eight, that of In in Cu fell from 0.13 to 0.09 eV, though on a denser k-mesh only from 0.11 to 0.10. Denser meshes moved four guests' bindings by at most 0.02 eV (17%), but that of S on a thinner slab of Cu(100) from 0.03 to 0.06 eV. For 40 guests on Cu and Ag that we chose for their sensitivity to the mesh, one 1.4 times as dense each way as our usual one moved the bindings by a median of 0.03 eV and by at most 0.05 eV, and those over 0.1 eV by 4 to 30%. On Al, a mesh 1.7 times as dense each way as our usual one moved them by up to 0.05 eV, which took that of Ag from 0.25 to 0.20 eV (20%). Relaxing in each method moved those of In and O on Cu, which have no spin, by under 0.01 eV (5%). In r²SCAN+rVV10 it lowered that of Mo in Cu, whose moment differs between methods, by 0.03 eV (19%). Randomly moved starts found no lower site in four cases.", "energies_relative_to_that_in_the_terrace_eV": {"in the foot": {"r²SCAN+rVV10": 0.32, "PBEsol": 0.28, "RPBE": 0.27}, "added against the step": {"r²SCAN+rVV10": -0.01, "PBEsol": 0.04, "RPBE": -0.08}, "added on the terrace": {"r²SCAN+rVV10": 0.49, "PBEsol": 0.56}}, "lowest_at_the_step": {"r²SCAN+rVV10": "in the edge", "PBEsol": "in the edge", "RPBE": "in the edge"}, "check_of_the_k_mesh": "On the relaxations' mesh, which is about 1.5 times as coarse each way, PBEsol's binding changes by +3 meV (2%), and its energies relative to the terrace by up to 44 meV.", "log10_of_the_ratio_of_the_best_step_site's_occupancy_to_the_best_terrace_site's": {"25 °C": {"r²SCAN+rVV10": 3.1, "PBEsol": 2.7, "RPBE": 3.0}, "200 °C": {"r²SCAN+rVV10": 2.0, "PBEsol": 1.7, "RPBE": 1.9}, "400 °C": {"r²SCAN+rVV10": 1.4, "PBEsol": 1.2, "RPBE": 1.3}}, "change_in_the_step's_energy_at_this_coverage_meV_per_ang": {"r²SCAN+rVV10": -24, "PBEsol": -21, "RPBE": -23}, "clean_step_energy_from_thicker_slabs_meV_per_ang": {"r²SCAN+rVV10": 125, "PBEsol": 119, "RPBE": 84}, "sites": [{"site": 1, "place": "in the terrace", "nearest_atoms": "6 Cu of the terrace at 2.58 Å and 3 Cu beneath the surface at 2.72 Å", "above_the_terrace's_plane_ang": 0.22, "energy_relative_to_that_in_the_terrace_eV": {"r²SCAN+rVV10": 0.0, "PBEsol": 0.0, "RPBE": 0.0}, "change_in_the_work_function_eV": {"PBEsol": -0.02}, "neighbours_from_the_guest_ang": ["Cu 2.57 0.00 -0.26", "Cu -2.57 0.00 -0.26", "Cu 1.29 -2.23 -0.22", "Cu 1.29 2.22 -0.28", "Cu -1.29 -2.23 -0.22", "Cu -1.29 2.22 -0.28", "Cu 1.26 0.71 -2.30", "Cu -1.26 0.71 -2.30", "Cu 0.00 -1.49 -2.28"]}, {"site": 2, "place": "in the edge", "nearest_atoms": "2 Cu of the edge at 2.59 Å, 2 Cu of the foot at 2.62 Å, 2 Cu of the terrace at 2.64 Å and 1 Cu beneath the surface at 2.65 Å", "beyond_the_edge_ang": 0.07, "above_the_edge_ang": 0.09, "neighbours_from_the_guest_ang": ["Cu 2.57 -0.16 -0.23", "Cu -2.57 -0.16 -0.23", "Cu -1.28 0.73 -2.17", "Cu 1.28 0.73 -2.17", "Cu -1.27 -2.31 -0.16", "Cu 1.27 -2.31 -0.16", "Cu 0.00 -1.50 -2.18"]}, {"site": 3, "place": "in the foot", "nearest_atoms": "2 Cu of the edge at 2.53 Å, 2 Cu of the terrace at 2.55 Å, 2 Cu of the foot at 2.56 Å and 5 Cu beneath the surface at 2.62 to 2.72 Å", "beyond_the_edge_ang": 0.85, "above_the_edge_ang": -1.93, "energy_relative_to_that_in_the_terrace_eV": {"r²SCAN+rVV10": 0.32, "PBEsol": 0.28, "RPBE": 0.27}, "change_in_the_work_function_eV": {"PBEsol": 0.0}, "neighbours_from_the_guest_ang": ["Cu 1.31 -1.02 1.91", "Cu -1.31 -1.02 1.91", "Cu 1.30 2.19 -0.14", "Cu -1.30 2.19 -0.14", "Cu 2.56 -0.05 -0.08", "Cu -2.56 -0.05 -0.08", "Cu 1.28 0.61 -2.21", "Cu -1.28 0.61 -2.21", "Cu 1.28 -2.32 -0.17", "Cu -1.28 -2.32 -0.17", "Cu 0.00 -1.58 -2.22"]}, {"site": 4, "place": "added against the step", "nearest_atoms": "1 Cu of the foot at 2.57 Å, 2 Cu of the terrace at 2.58 Å and 2 Cu of the edge at 2.63 Å", "beyond_the_edge_ang": 2.22, "above_the_edge_ang": 0.03, "energy_relative_to_that_in_the_terrace_eV": {"r²SCAN+rVV10": -0.01, "PBEsol": 0.04, "RPBE": -0.08}, "neighbours_from_the_guest_ang": ["Cu 0.00 -1.46 -2.12", "Cu -1.28 0.75 -2.11", "Cu 1.28 0.75 -2.11", "Cu -1.26 -2.30 -0.13", "Cu 1.26 -2.30 -0.13"]}, {"site": 5, "place": "added on the terrace, in an hcp hollow", "nearest_atoms": "3 Cu of the terrace at 2.53 to 2.54 Å", "above_the_terrace's_plane_ang": 2.01, "energy_relative_to_that_in_the_terrace_eV": {"r²SCAN+rVV10": 0.49, "PBEsol": 0.56}, "change_in_the_work_function_eV": {"PBEsol": -0.42}, "neighbours_from_the_guest_ang": ["Cu -1.29 -0.72 -2.05", "Cu 1.29 -0.72 -2.05", "Cu 0.00 1.48 -2.06"]}, {"site": 6, "place": "added on the terrace, in an fcc hollow", "nearest_atoms": "3 Cu of the terrace at 2.52 to 2.53 Å", "above_the_terrace's_plane_ang": 1.99, "energy_above_this_place's_lowest_in_the_relaxations_eV": {"PBEsol": 0.01}}], "clean_slab_in_PBEsol": {"work_function_eV": 4.74, "atom_of_the_terrace": {"neighbours_within_3.0_ang": 9, "filled_d_states'_centre_relative_to_the_Fermi_level_eV": -2.63}, "atom_of_the_foot": {"neighbours_within_3.0_ang": 11, "filled_d_states'_centre_relative_to_the_Fermi_level_eV": -2.85}, "atom_of_the_edge": {"neighbours_within_3.0_ang": 7, "filled_d_states'_centre_relative_to_the_Fermi_level_eV": -2.46}}, "bulk_lattices_ang": {"r²SCAN+rVV10": {"a": 3.571}, "PBEsol": {"a": 3.57}, "RPBE": {"a": 3.677}}, "run_times": ["r²SCAN+rVV10 fit of a bulk lattice, in VASP (1 atoms): 269 s on 16 vCPUs (AMD EPYC).", "PBEsol fit of a bulk lattice, in VASP (1 atoms): 50 s on 16 vCPUs (AMD EPYC).", "RPBE fit of a bulk lattice, in VASP (1 atoms): 55 s on 16 vCPUs (AMD EPYC).", "PBEsol relaxation of a slab, in VASP (27 atoms): 444 s on 16 vCPUs (AMD EPYC).", "PBEsol relaxation of a slab, in VASP, 6 runs (81 to 82 atoms): 668 to 1,127 s each on 32 vCPUs (AMD EPYC, Intel Xeon).", "PBEsol single point of a slab, in VASP, 7 runs (81 to 82 atoms): 619 to 3,317 s each on 32 vCPUs (AMD EPYC).", "r²SCAN+rVV10 single point of a slab, in VASP, 5 runs (81 to 82 atoms): 969 to 1,437 s each on 32 vCPUs (AMD EPYC, Intel Xeon).", "RPBE single point of a slab, in VASP, 5 runs (81 to 82 atoms): 846 to 1,267 s each on 32 vCPUs (AMD EPYC, Intel Xeon)."]}